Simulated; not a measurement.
{"formula": "SrRh2Al8", "space_group": "Pbam", "property": "orbital make-up of the electronic states", "method": {"name": "r²SCAN, with Löwdin's projections of the states", "program": "our DFT code", "known_error": "In our tests on 61 crystals, our DFT code and VASP agreed within 0.05 eV on a centre and 1 point on a share nine times in ten, but another choice of orbitals often changes a share by 10 to 60% of itself, and typically moves a centre by 0.1 eV, or by 0.3 for an early metal's d and 0.7 for a metal's p."}, "notes": ["Our DFT code projects the states on free atoms' orbitals, made orthogonal by Löwdin's method, and our own script averages over energy, so counts and shares are approximate.", "A shell's centre is the mean energy of the middle 80% of its filled states, over all its element's atoms, and its marks are the means around their 10% and 90% points. Its count includes its share of the bonds, so a formally empty shell has one too.", "Energies are from the Fermi level, and states are counted down to −12 eV, or −17 for Al 3p. A shell may have gaps between its marks, so its centre is a mean and needn't be a level. Weight in a distant band can pull a mark far out, and the centre too.", "Densities of states are of both spins, and are converged to about 5%, except beside narrow peaks and in dips. Those at the Fermi level are averaged over about 0.1 eV, so beside a steep edge they take in its tail.", "The rest of the states lies in shells that aren't named, such as most elements' outer s, or in no orbital, as between the atoms. Most metals' empty p shells aren't projected on, so their neighbours' counts and shares take in part of that weight.", "The empty d shell of Sr is projected on for the shares, and not for the counts.", "The d shell of Sr is wide enough to take in part of the neighbours' states, so its weight at the Fermi level can be too high."], "values": {"filled_shells": {"Rh 4d": {"electrons_per_atom": 8.5, "centre_eV": -3.68, "lower_mark_eV": -5.5, "upper_mark_eV": -1.8}, "Al 3p": {"electrons_per_atom": 2.2, "centre_eV": -3.61, "lower_mark_eV": -7.7, "upper_mark_eV": -0.9}}, "states_at_the_fermi_level_per_eV_per_atom": 0.14, "mean_states_per_eV_per_atom_in_ranges_from_the_fermi_level": {"−1.5 to 0 eV": 0.35, "−0.3 to 0 eV": 0.2, "0 to 0.3 eV": 0.18, "0 to 1.5 eV": 0.27}, "shares_at_the_fermi_level_percent": {"Al 3p": 59, "Rh 4d": 16, "Sr 4d": 10, "the rest": 16}, "states_at_the_fermi_level_per_eV_per_atom_of_its_element": {"Sr 4d": 0.15, "Rh 4d": 0.13, "Al 3p": 0.12}}, "structure": {"cell": {"a": 12.679, "b": 14.768, "c": 4.132}, "sites": [["Sr", "4g", 0.1591, 0.1813, 0], ["Rh", "4g", 0.0347, 0.5957, 0], ["Rh", "4g", 0.1525, 0.9035, 0], ["Al", "2a", 0, 0, 0], ["Al", "2d", 0, 0.5, 0.5], ["Al", "4g", 0.0961, 0.7478, 0], ["Al", "4g", 0.1597, 0.4568, 0], ["Al", "4h", 0.0271, 0.8679, 0.5], ["Al", "4h", 0.047, 0.3187, 0.5], ["Al", "4h", 0.1603, 0.6204, 0.5], ["Al", "4h", 0.1694, 0.009, 0.5], ["Al", "4h", 0.2382, 0.8269, 0.5]], "relaxed_in": "r²SCAN", "starting_structure": "a guess, made by putting other elements into another crystal's structure, and relaxing or resizing it with learned potentials"}, "ground_state": {"method": "r²SCAN", "program": "our DFT code", "energy_above_hull_meV_per_atom": 0, "magnetic_order": "none"}, "notes_on_the_results": {"notes": ["Within 1.5 eV of the Fermi level the density of states, per eV and atom and averaged over about 0.1 eV, is highest (0.55) at −1.20 eV. Within 1.5 eV of the Fermi level it is lowest (0.14) at the Fermi level."]}, "run_times": {"this_property": ["Our DFT code, r²SCAN single point with density of states, 2 runs (44 atoms, 81 k-points, 480-point k-mesh for the density of states): 2.0 to 2.3 min each on 16 vCPUs (AMD EPYC).", "Of these, the runs added for the analysis of the shells (methods run: r²SCAN) used 32 vCPU-minutes.", "Of these, the runs added for the analysis of the Fermi level (methods run: r²SCAN) used 37 vCPU-minutes.", "A calculation may also rest on runs that weren't added for it."]}}